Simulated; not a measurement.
{"series": "Adsorption of CoCp2 on monoclinic HfO₂(001)", "what_changes": "how the surface is ended", "about": "These values are gathered from the members' own records, and the series may have further members that aren't given here. A pair of members is compared in the methods that have both. The methods disagree on it if two put it in opposite orders, each by more than any stated margin, and it's otherwise too close to tell if one is within that margin. Signs are counted likewise. A percentage is null where the mean size is within the margin. Agreement between methods doesn't show that they're right.", "quantities": [{"quantity": "adsorption energy, in eV", "methods_and_checks": ["Plane-wave PAW DFT, with one adsorbate in a periodic slab's cell. A learned potential proposed the poses, r²SCAN+rVV10 relaxed the best, and the other functionals took its lowest structure, which they relaxed again on metals and left as it was elsewhere, so another form may be lower in them. Each value is for the lowest structure found in which the adsorbate stays whole, counted from the clean slab and the free adsorbate, and is negative for binding. A member that reacted in every start, or in effect in its lowest structure, is missing. Reactions weren't searched for and no barrier was calculated, so a member with no remark on a lower product may be only metastable too. Members can also differ in their cell, as each one's coverage shows, and unlike surfaces in their slab's thickness and in how fully they're ended."], "members": [{"member": "bare monoclinic HfO₂(001)", "note": "0.9 per nm²; Co bonded to the surface's O at 1.90 Å, with 4 Co–C bonds much stretched, with 1 Hf–O bond of the slab opened; counted from a metastable form of the clean slab; its class is unchecked against measurements; its own record has a doubt", "r²SCAN+rVV10": -1.18, "rev-vdW-DF2": -0.62, "RPBE-D3": -0.36}, {"member": "fluorinated monoclinic HfO₂(001), with 7.6 bridging F per nm²", "note": "0.9 per nm²; C bonded to the surface's Hf at 2.58 Å; counted from a metastable form of the clean slab; its class is unchecked against measurements", "r²SCAN+rVV10": -1.04, "rev-vdW-DF2": -0.86, "RPBE-D3": -0.84, "HSE06-D3": -1.03, "ωB97M-V": -0.97}, {"member": "aminated monoclinic HfO₂(001), with 3.8 bridging NH₂ and 3.8 bridging OH per nm²", "note": "0.9 per nm²; H partly bonded to the surface's Hf at 2.74 Å; counted from a metastable form of the clean slab; its class is unchecked against measurements", "r²SCAN+rVV10": -0.68, "rev-vdW-DF2": -0.52, "RPBE-D3": -0.64, "HSE06-D3": -0.78, "ωB97M-V": -0.74}, {"member": "hydroxylated monoclinic HfO₂(001), with 7.6 bridging OH per nm²", "note": "0.9 per nm²; H partly bonded to the surface's Hf at 2.60 Å; its class is unchecked against measurements", "r²SCAN+rVV10": -0.74, "rev-vdW-DF2": -0.57, "RPBE-D3": -0.65, "HSE06-D3": -0.83, "ωB97M-V": -0.79}]}]}